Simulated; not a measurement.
{"formula": "CuScTe2", "space_group": "R3m", "property": "phonon spectrum", "method": {"name": "harmonic phonons by finite displacements in r²SCAN+rVV10", "program": "The DFT code for the forces and phonopy 4.13 for the interpolation, with our own scripts for the force constants and sums", "known_error": "In our tests of r²SCAN on insulators without moments, the highest optical frequency at Γ, without any longitudinal shift, was typically 1.3% from the measured one (91 crystals) and the entropy at 298 K 1.2% (62), with nine in ten within about 6 and 4%, but one soft polar mode was 30% too low."}, "notes": ["The force constants are from frozen waves at 4 distinct wavevectors, on a superlattice that is at least 8 Å across.", "The band gap in r²SCAN+rVV10 is too small for Born charges, so the LO–TO splitting is left out near Γ, and the top of each band of modes may be too low. So may the highest frequency, and any gap between the bands may be too wide or not be real.", "On a superlattice under 10 Å across the displacements may be off by 5% or more, since it has few of the long waves on which they rest.", "The sums over the modes are given whether or not the crystal survives to each temperature, and leave out anharmonicity and thermal expansion.", "An instability between the calculated wavevectors could be missed, as could a weak one to a uniform strain.", "The Debye temperature is that of a Debye spectrum with the same mean frequency, and can lie far from the usual one, which rests on the sound waves.", "The dispersion's lines are in the reciprocal axes of the conventional cell, and run from Γ up to the wave that doubles the primitive cell. A point with * is interpolated, which is least sure for the lowest branches, and can make a real mode imaginary. On a superlattice under 10 Å across, a low mode with * can be off by half or more, as one was in our test of HfVGe. Without the LO–TO splitting, its longitudinal modes may be too low at ζ = 0, and any interpolated point is less sure.", "Wavevectors q are in the reciprocal axes of the conventional cell.", "The values leave out spin–orbit coupling.", "The remaining notes are on the crystal's structure and ground state.", "r²SCAN+rVV10 puts Cu's and Ag's filled d levels too high, so such a compound's gap is typically 0.6 to 1.1 eV too narrow, and can close.", "With spin–orbit coupling a gap in r²SCAN+rVV10 is usually too narrow, so it needn't be nearer the real one than the gap without."], "caution": "Some of these results are doubtful; see the notes after them.", "values": {"has_imaginary_modes": false, "highest_frequency_cm-1": 279, "optical_frequencies_at_gamma_cm-1": [68, 68, 125, 155, 155, 173, 173, 185, 264], "frequencies_at_zone_boundary_cm-1": {"q = (0, 0, 3/2)": [30, 30, 65, 65, 93, 109, 153, 153, 175, 175, 175, 279], "q = (1/2, 0, 1/2)": [55, 71, 78, 93, 101, 127, 149, 162, 166, 176, 209, 238], "q = (0, 1/2, 1)": [58, 70, 73, 80, 102, 132, 157, 162, 166, 173, 203, 248]}, "dispersion_cm-1": {"(ζ, 0, 0)": {"ζ = 0": [0, 0, 0, 68, 68, 125, 155, 155, 173, 173, 185, 264], "ζ = 3/8*": [51, 65, 75, 86, 102, 120, 149, 161, 167, 182, 208, 237], "ζ = 3/4*": [50, 56, 68, 81, 95, 117, 155, 156, 172, 174, 202, 250], "ζ = 9/8*": [30, 46, 65, 67, 85, 115, 154, 155, 173, 174, 186, 268], "ζ = 3/2": [58, 70, 73, 80, 102, 132, 157, 162, 166, 173, 203, 248]}, "(ζ, ζ, 0)": {"ζ = 0": [0, 0, 0, 68, 68, 125, 155, 155, 173, 173, 185, 264], "ζ = 1/6*": [48, 55, 75, 85, 89, 113, 149, 160, 170, 186, 207, 235], "ζ = 1/4*": [64, 74, 84, 89, 94, 122, 141, 167, 172, 190, 215, 219], "ζ = 1/3*": [66, 79, 83, 92, 98, 133, 135, 170, 171, 201, 208, 216], "ζ = 1/2": [58, 70, 73, 80, 102, 132, 157, 162, 166, 173, 203, 248]}, "(0, 0, ζ)": {"ζ = 0": [0, 0, 0, 68, 68, 125, 155, 155, 173, 173, 185, 264], "ζ = 3/8*": [11, 11, 30, 68, 68, 124, 154, 154, 173, 173, 183, 266], "ζ = 3/4*": [20, 20, 57, 67, 67, 122, 154, 154, 174, 174, 179, 272], "ζ = 9/8*": [27, 27, 66, 66, 80, 116, 153, 153, 174, 174, 176, 277], "ζ = 3/2": [30, 30, 65, 65, 93, 109, 153, 153, 175, 175, 175, 279]}}, "density_of_states": {"bin_width_cm-1": 20, "percent_of_modes": [0, 2, 6, 19, 11, 7, 5, 11, 18, 6, 7, 4, 3, 1]}, "mean_frequency_cm-1": 133, "mean_frequency_by_element_cm-1": {"Cu": 130, "Sc": 183, "Te": 110}, "debye_temperature_of_the_mean_frequency_K": 255, "widest_gap_cm-1": 0, "zero_point_energy_meV_per_atom": 24.7, "vibrational_free_energy_meV_per_atom": {"50 K": 24, "100 K": 18, "200 K": -6, "298 K": -41, "600 K": -194, "1000 K": -456}, "vibrational_entropy_J_per_K_mol_atoms": {"50 K": 5.6, "100 K": 15.5, "200 K": 30.0, "298 K": 39.3, "600 K": 56.4, "1000 K": 69.1}, "isochoric_heat_capacity_J_per_K_mol_atoms": {"50 K": 10.0, "100 K": 18.2, "200 K": 22.9, "298 K": 24.0, "600 K": 24.7, "1000 K": 24.9}, "isochoric_specific_heat_at_298_K_J_per_g_K": 0.264, "mean_on_site_force_constant_N_per_m": {"Cu": 72, "Sc": 96, "Te": 109}, "rms_displacement_along_one_axis_at_298_K_Å": {"Cu": 0.118, "Sc": 0.103, "Te": 0.098}, "rms_displacement_along_one_axis_at_0_K_Å": {"Cu": 0.05, "Sc": 0.05, "Te": 0.039}, "rms_displacement_by_axis_at_298_K_Å": {"Cu": {"c": 0.103, "perpendicular to c": 0.124}, "Sc": {"c": 0.093, "perpendicular to c": 0.108}, "Te": {"c": 0.092, "perpendicular to c": 0.1}}}, "structure": {"cell": {"a": 4.172, "c": 20.705}, "sites": [["Cu", "3a", 0, 0, 0], ["Sc", "3a", 0, 0, 0.135], ["Te", "3a", 0, 0, 0.3793], ["Te", "3a", 0, 0, 0.8772]], "relaxed_in": "r²SCAN+rVV10", "starting_structure": "a guess, made by putting other elements into another crystal's structure, and relaxing or resizing it with learned potentials"}, "ground_state": {"method": "r²SCAN+rVV10", "program": "dft", "energy_above_hull_meV_per_atom": 8, "magnetic_order": "none"}, "notes_on_the_results": {"notes": ["With so small a gap the electrons are smeared by 0.15 eV, as a metal's are, which can put some of them across it.", "The zone's boundary is listed only where a wave doubles the cell. The softest mode there has 70% of its kinetic energy on Te, 17% on Cu and 13% on Sc, and moves the atoms mostly perpendicular to c.", "The spectrum has no gap wider than 6 cm⁻¹.", "The remaining notes are on the crystal's structure and ground state.", "Spin–orbit coupling takes the ground state's density of states at the Fermi level from 0.00 to 0.05 per eV per atom."]}, "run_times": {"this_property": ["r²SCAN+rVV10 single point (4 atoms, 1,568 k-points): 34 s on 4 vCPUs (AMD EPYC).", "r²SCAN+rVV10 single point, 28 runs: from 22 s to 79 s (both of those: 4 atoms, 1,568 k-points) on 16 vCPUs (AMD EPYC), summing to 19 min.", "phonopy, phonon spectrum and thermal properties from given force constants (4 atoms): 2 s on 4 vCPUs (AMD EPYC).", "phonopy, phonon density of states from given force constants (4 atoms): 1 s on 4 vCPUs (AMD EPYC).", "phonopy, phonon dispersion from given force constants (4 atoms): 1 s on 4 vCPUs (AMD EPYC).", "Together these used 5.1 vCPU-hours."]}}